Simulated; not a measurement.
{"property": "segregation of a dopant, solute or vacancy to a planar fault", "host": "RuAl", "host_structure": "B2", "fault": "antiphase boundary on (1 1 2), with a shift of 1/2[1 1 -1]", "guest": "Mo on a site of Ru", "series": ["Guests on sites of Ru at the antiphase boundary on (1 1 2), with a shift of 1/2[1 1 -1] in B2 RuAl"], "definition": "A segregation energy is that of the cell with the guest at a site, less that with it at the reference, 11.6 Å from the fault's middle. A negative one means that the fault binds the guest. As the clean fault relaxed, its two sides moved 0.5 Å sideways from the ideal structure's.", "method": "r²SCAN, with plane waves and PAW, in a fixed periodic cell of 160 sites, in which the faults lie 24 Å apart and the guest 8.4 Å from its images. The learned potential PET-MAD, which knows no charge, relaxed 15 starts, with the guest or its neighbours pushed off each site. r²SCAN relaxed every atom, from each ideal site, keeping each start's symmetry. The plane waves faded out smoothly about a cutoff of 450 eV, with Gaussian smearing of 0.2 eV, and energies are taken to zero width. It was relaxed on 3×3×1 k-points, and its energy is on 9×7×2. The DFT code's search for lower electronic states ran on each final structure, on the coarser mesh, and included magnetic ones. PBEsol and RPBE repeated the main sites as single points on r²SCAN's structures, at 360 and 360 eV. The structures were scaled by 0.998 for PBEsol and 1.013 for RPBE, which brings the pure host to that functional's own volume. There is no spin–orbit coupling, and no vibration or temperature. Neighbours are listed out to 3.15 Å, or to 1.22 times the nearest one's distance if that is more.", "known_errors": "These segregation energies haven't been checked against measurements. Wider or longer cells, or denser k-meshes, moved the energies of ten substitutional solutes in nonmagnetic elemental metals by 0.005 eV (5%) on average, and at most by 0.02. Larger cells weren't tried in compounds. A search with three times the starts and no symmetry changed one of 13 cases drawn at random, none of them an interstitial, by over 0.01 eV. That was Ni in TiN, by 0.06, which can leave its site in several directions. A metal's expansion is an estimate, corrected by the finer mesh's stress and a guessed stiffness, and can differ by 0.05 Å from its relaxed structure's.", "segregation_energy_on_the_site_nearest_the_fault's_middle_eV": {"r2SCAN": -1.047, "PBEsol": -1.05, "RPBE": -0.964}, "agreement": "The methods agree on the sign. They span 0.086, or 8% of their mean size.", "sites": [{"height_ang": -0.59, "segregation_energy_eV": {"r2SCAN": -1.047, "PBEsol": -1.05, "RPBE": -0.964}, "r2SCAN": {"without_the_guest": {"neighbours_ang": "2 Ru at 2.499, 1 Al at 2.580, 1 Al at 2.591, 1 Al at 2.643, 2 Al at 2.650, 1 Ru at 2.697, 2 Ru at 2.894, 1 Al at 2.903, 1 Ru at 2.975", "bader_charge_e": -1.26}, "neighbours_ang": "2 Ru at 2.457, 1 Ru at 2.548, 1 Al at 2.662, 1 Al at 2.698, 2 Al at 2.743, 1 Al at 2.834, 1 Al at 2.886, 1 Ru at 2.961, 2 Ru at 3.030", "move_off_the_site_ang": 0.21, "bader_charge_e": -0.09, "segregation_on_the_coarser_mesh_eV": -1.07}}, {"height_ang": -1.69, "segregation_energy_eV": {"r2SCAN": 0.19, "PBEsol": 0.058, "RPBE": 0.105}, "r2SCAN": {"without_the_guest": {"neighbours_ang": "2 Al at 2.511, 1 Al at 2.589, 1 Al at 2.594, 2 Al at 2.648, 1 Ru at 2.697, 1 Al at 2.722, 1 Al at 2.814, 2 Ru at 2.894, 1 Ru at 3.060, 2 Ru at 3.076", "bader_charge_e": -2.3}, "neighbours_ang": "1 Ru at 2.574, 1 Al at 2.613, 2 Al at 2.621, 3 Al at 2.719, 2 Ru at 2.786, 1 Al at 2.840, 1 Al at 2.855, 1 Ru at 3.002, 2 Ru at 3.139", "move_off_the_site_ang": 0.14, "bader_charge_e": -0.96, "moment_muB": 0.42, "segregation_on_the_coarser_mesh_eV": 0.181}}, {"height_ang": -3.02, "segregation_energy_eV": {"r2SCAN": 0.373}, "r2SCAN": {"without_the_guest": {"neighbours_ang": "1 Al at 2.486, 2 Al at 2.516, 1 Al at 2.580, 3 Al at 2.590, 1 Al at 2.602, 1 Ru at 2.975, 2 Ru at 2.997, 1 Ru at 3.002, 2 Ru at 3.076", "bader_charge_e": -2.39}, "neighbours_ang": "1 Al at 2.597, 1 Ru at 2.601, 2 Ru at 2.673, 3 Al at 2.675, 2 Al at 2.722, 2 Al at 2.748, 1 Ru at 3.153", "move_off_the_site_ang": 0.3, "bader_charge_e": -0.29, "segregation_on_the_coarser_mesh_eV": 0.369}}, {"height_ang": -10.35, "segregation_energy_eV": {"r2SCAN": -0.022}, "r2SCAN": {"without_the_guest": {"neighbours_ang": "8 Al at 2.583, 6 Ru at 2.983", "bader_charge_e": -2.12}, "neighbours_ang": "1 Al at 2.642, 2 Ru at 2.652, 1 Al at 2.661, 2 Al at 2.725, 2 Al at 2.737, 1 Al at 2.759, 1 Al at 2.799, 1 Ru at 2.868, 1 Ru at 2.918, 2 Ru at 3.056", "move_off_the_site_ang": 0.19, "bader_charge_e": -0.15, "segregation_on_the_coarser_mesh_eV": -0.032}}, {"height_ang": -11.57, "role": "the reference", "stands_at_eV": 0.0, "r2SCAN": {"without_the_guest": {"neighbours_ang": "8 Al at 2.583, 6 Ru at 2.983", "bader_charge_e": -2.12}, "neighbours_ang": "1 Al at 2.636, 2 Ru at 2.652, 1 Al at 2.670, 2 Al at 2.718, 2 Al at 2.741, 1 Al at 2.762, 1 Al at 2.797, 1 Ru at 2.835, 1 Ru at 2.944, 2 Ru at 3.065", "move_off_the_site_ang": 0.2, "bader_charge_e": -0.15}}], "relaxation_volume_at_the_reference_from_the_cell's_pressure_r2SCAN_ang3": 4.7, "clean_fault_r2SCAN": {"energy_mJ_per_m2": 942, "expansion_along_the_normal_ang": 0.1, "volume_for_each_site_ang3": 13.33}, "perfect_crystal_r2SCAN": {"space_group": "Pm-3m (221)", "unstrained_cell_to_which_the_indices_refer": {"a_ang": 2.983, "b_ang": 2.983, "c_ang": 2.983, "alpha": 90.0, "beta": 90.0, "gamma": 90.0}, "bulk_modulus_at_fixed_shape_and_sites_GPa": 220}, "structures_r2SCAN": {"about": "The atoms are those nearest the guest, in Å from it, with z along the fault's normal.", "cell_ang": [[8.438, 0.0, 0.0], [0.0, 10.334, 0.0], [0.0, -1.344, 24.459]], "at_a_height_of_-0.59_ang": ["Mo 0.000 0.000 0.000", "Ru 2.098 0.576 1.143", "Ru -2.098 0.576 1.143", "Ru 0.000 -1.111 2.293", "Al 0.000 -2.651 -0.237", "Al 0.000 2.684 -0.274", "Al 2.163 -0.807 -1.481", "Al -2.163 -0.807 -1.481", "Al 0.000 1.008 -2.649", "Al 0.000 1.506 2.462", "Ru 0.000 -1.574 -2.508", "Ru 2.107 1.771 -1.266", "Ru -2.107 1.771 -1.266", "Al 2.110 -2.007 1.225", "Al -2.110 -2.007 1.225", "Al 2.094 3.172 1.240", "Al -2.094 3.172 1.240", "Ru 2.126 -3.401 -1.271", "Ru -2.126 -3.401 -1.271", "Ru 4.219 0.128 -0.163", "Al 2.120 -0.312 3.642", "Al -2.120 -0.312 3.642", "Ru 2.105 0.131 -3.836", "Ru -2.105 0.131 -3.836", "Ru 0.000 3.574 -2.595", "Al 0.000 -3.702 2.470", "Ru 0.000 4.080 2.268", "Ru 2.107 2.280 3.575", "Ru -2.107 2.280 3.575"], "at_the_reference": ["Mo 0.000 0.000 0.000", "Al 0.000 -2.634 -0.111", "Ru -1.965 -1.430 1.060", "Ru 1.965 -1.430 1.060", "Al 0.000 -0.716 2.572", "Al -2.224 -0.704 -1.396", "Al 2.224 -0.704 -1.396", "Al -2.201 1.127 1.183", "Al 2.201 1.127 1.183", "Al 0.000 2.761 -0.090", "Al 0.000 1.080 -2.580", "Ru 0.000 -1.478 -2.420", "Ru 0.000 1.845 2.293", "Ru -2.074 1.859 -1.280", "Ru 2.074 1.859 -1.280", "Ru 0.000 -3.263 2.359", "Ru -2.121 -3.270 -1.313", "Ru 2.121 -3.270 -1.313", "Ru -2.124 0.194 3.580", "Ru 2.124 0.194 3.580", "Ru 4.219 0.179 -0.076", "Ru -2.108 0.185 -3.762", "Ru 2.108 0.185 -3.762", "Ru -2.106 3.651 1.136", "Ru 2.106 3.651 1.136", "Ru 0.000 3.632 -2.523", "Al -2.114 -4.103 1.130", "Al 2.114 -4.103 1.130"]}, "run_times": ["r²SCAN relaxation of the perfect crystal, in the DFT code (2 atoms): 15 s on 8 vCPUs (AMD EPYC).", "a search of a boundary's structures on the learned potential PET-MAD (40 atoms): 31 s on 16 vCPUs (Intel Xeon).", "r²SCAN relaxation of a fault, with single points of it and of the perfect crystal, in the DFT code (40 atoms): 887 s on 16 vCPUs (AMD EPYC).", "a search of a guest's sites and forms on the learned potential PET-MAD (160 atoms): 43 s on 16 vCPUs (Intel Xeon).", "r²SCAN runs of the wide cell without a guest, in the DFT code, 2 runs (160 atoms): 278 to 332 s each on 16 vCPUs (AMD EPYC, AMD EPYC 9755).", "r²SCAN relaxation and single point of a guest at one site, in the DFT code, 4 runs (160 atoms): 911 to 2,293 s each on 16 vCPUs (AMD EPYC, AMD EPYC 9755, AMD EPYC 9R45, Intel Xeon 6975P-C).", "r²SCAN relaxation and single point of a guest at one site, in the DFT code (160 atoms): 5,418 s on 32 vCPUs (Intel Xeon).", "PBEsol search for the perfect crystal's volume, in the DFT code (2 atoms): 6 s on 8 vCPUs (AMD EPYC).", "PBEsol single points on r²SCAN's structures, in the DFT code, 2 runs (160 atoms): 776 to 832 s each on 16 vCPUs (Intel Xeon).", "PBEsol single points on r²SCAN's structures, in the DFT code (160 atoms): 28 s on one H100.", "RPBE search for the perfect crystal's volume, in the DFT code (2 atoms): 9 s on 8 vCPUs (AMD EPYC).", "RPBE single points on r²SCAN's structures, in the DFT code, 2 runs (160 atoms): 829 to 872 s each on 16 vCPUs (Intel Xeon).", "RPBE single points on r²SCAN's structures, in the DFT code (160 atoms): 30 s on one H100."]}